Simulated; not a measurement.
{"material": "Cccm SrGa₂Te₄(010) on R-3m SnSb₂Te₄(0001)", "family": "junctions of semiconductors and insulators", "design": {"substrate": "SnSb2Te4", "film": "SrGa2Te4", "fit": 1}, "method": "One abrupt interface between two stoichiometric slabs in vacuum, at 0 K, with the film strained to the substrate. Indices are on the axes of each space group's standard setting. Each crystal was relaxed beforehand in r²SCAN+rVV10 in VASP. The learned potential PET-MAD ranked its faces and endings, and with D3 chose the arrangement, and but for magnetic metals and some other magnets set the film's thinning and inner displacements and each slab's far face, which DFT holds as they are. r²SCAN+rVV10 in our DFT code (PAW, 480 eV, dipole correction) relaxed up to 6 Å on each side of the interface, and the same atoms of each slab alone, for up to three pairs of endings. The values are those of the pair with the highest work of separation less the cost of its two cuts, which is the potential's less what the bare slabs gain in DFT. Band edges are those of the unstrained bulk crystals in HSE06, plus any spin–orbit shift from r²SCAN in VASP, lined up by the atoms' potentials in each slab's middle, and followed to the interface along any field there.", "check_against_measurements": {"summary": "The valence offsets were compared with published measurements on 103 pairs, whatever face was measured, and the conduction offsets on 40, many of them derived from measured gaps. They were 0.91 and 0.93 eV off (root mean square). Half of the valence offsets were within 0.38 eV, but 19 missed by over 1 eV, and the worst by 3.9 eV. Sorted afterwards, those with a face that is said to be made neutral by a partly filled plane, or with a warning of a field, did no better than predicting no change, and those with a gap of over 6 eV were about 1.2 eV off. The work and the dipole are unchecked. About a fifth of the library was added after this comparison: most of its magnets, ordered alloys and semimetals, every crystal of over 24 atoms, and those with Pr, Nd or a noble gas.", "properties": {"valence offset": {"bar": "missed, with a mean error in a change of 0.92 eV, against a bar of 0.35 and 1.76 for predicting no change", "least_change_taken_as_resolved": "0.95 eV"}, "conduction offset": {"bar": "missed, with a mean error in a change of 0.70 eV, against a bar of 0.35 and 1.42 for predicting no change", "least_change_taken_as_resolved": "0.95 eV"}}}, "known_limit": "Our DFT code often warns that a k-mesh, which is shifted off Γ, lacks the crystal's symmetry. For 107 bulk crystals with that warning, the HSE06 gaps were within 0.1 eV of VASP's. Its effect on the slabs is untested.", "warnings": ["Spin–orbit coupling may close or invert SnSb₂Te₄'s gap, which these edges don't allow for, so they may be out by a few tenths of an eV.", "Nothing tests how far the two crystals would react in time, or whether this interface could be grown. Other faces, endings or oxygen contents can give very different values."], "caution": "Some of these results are doubtful; see the notes after them.", "substrate": {"formula": "SnSb2Te4", "space_group": "R-3m", "lattice_lengths_A": [4.333, 4.333, 42.31], "face": "(0001)", "cells_in_the_ending": 1, "outer_planes_before_relaxing": "Te, Sb at 1.7 Å", "on_the_relaxed_bare_face": "each element's outermost atom lies at a depth of 0.0 Å for Te, 1.7 Å for Sb and 5.5 Å for Sn", "hse06_gap_eV": 0.22, "r2scan_rvv10_gap_without_spin_orbit_coupling_eV": 0.43, "spin_orbit_coupling_included": true, "bare_ionisation_energy_eV": 4.78, "bare_electron_affinity_eV": 4.56}, "film": {"formula": "SrGa2Te4", "space_group": "Cccm", "lattice_lengths_A": [6.724, 11.68, 11.715], "face": "(010)", "cells_in_the_ending": 1, "outer_planes_before_relaxing": "Sr, Te₂ at 0.9 Å, Ga₄Te₄ at 2.9 Å (the cut goes through a plane of Sr₂, and leaves it partly filled, with Sr)", "on_the_relaxed_bare_face": "each element's outermost atom lies at a depth of 0.0 Å for Sr, 0.2 Å for Te and 2.3 Å for Ga", "note": "The lattice lengths are the unstrained crystal's, and the bare levels the strained film's.", "hse06_gap_eV": 0.85, "r2scan_rvv10_gap_without_spin_orbit_coupling_eV": 0.66, "spin_orbit_coupling_included": true, "bare_ionisation_energy_eV": 3.94, "bare_electron_affinity_eV": 3.09}, "fit": "2 cells of SrGa₂Te₄(010) on 9 of SnSb₂Te₄(0001), with [10-1] along [1-210], in 146.3 Å² and 238 atoms; the film is strained by −3.3% and −3.9% in the plane and +2.6% along its normal", "values": {"valence_offset_eV": 0.4, "conduction_offset_eV": 1.02, "work_of_separation_J_per_m2": 0.3, "shortest_distance_across_A": 3.36, "interface_dipole_eV": -0.44, "alignment": "a broken gap (type III), with the lower conduction edge in SnSb₂Te₄ and the higher valence edge in SrGa₂Te₄"}, "standard_errors": {}, "definitions": {"valence_offset_eV": "The film's valence edge less the substrate's.", "conduction_offset_eV": "The film's conduction edge less the substrate's.", "work_of_separation_J_per_m2": "The energy to part the interface into two relaxed slabs, with the film still strained.", "shortest_distance_across_A": "The shortest distance between an atom of the substrate and one of the film.", "interface_dipole_eV": "How far joining raises the film's levels against the substrate's, from where a common vacuum level puts them."}, "search": ["the learned potential PET-MAD, with D3's dispersion, relaxed 32 placings, and has a work of separation of 0.36 J/m² for this one", "SnSb₂Te₄ ends, before relaxing and in one cell of its face, in Te, Sb at 1.7 Å", "SrGa₂Te₄ ends, before relaxing and in one cell of its face, in Sr, Te₂ at 0.9 Å, Ga₄Te₄ at 2.9 Å (the cut goes through a plane of Sr₂, and leaves it partly filled, with Sr)"], "other_endings": [], "bonding": "shortest distance across 3.36 Å (Sr–Te, the film's atom first); contacts within 1.17 times their covalent radii and 0.7 Å of both atoms' shortest: Sr–Te 3.4 per nm² at 3.36–3.81 Å", "structure": {"cell_A": [[12.999, 0.0, 0.0], [-6.499, 11.257, 0.0], [0.0, 0.0, 64.0]], "symbols": "Te Sb Te Sn Te Sb Te Te Sb Te Sn Te Sb Te Te Sb Te Sn Te Sb Te Te Sb Te Sn Te Sb Te Te Sb Te Sn Te Sb Te Te Sb Te Sn Te Sb Te Te Sb Te Sn Te Sb Te Te Sb Te Sn Te Sb Te Te Sb Te Sn Te Sb Te Te Sb Te Sn Te Sb Te Te Sb Te Sn Te Sb Te Te Sb Te Sn Te Sb Te Te Sb Te Sn Te Sb Te Te Sb Te Sn Te Sb Te Te Sb Te Sn Te Sb Te Te Sb Te Sn Te Sb Te Te Sb Te Sn Te Sb Te Te Sb Te Sn Te Sb Te Sr Te Te Ga Ga Te Te Te Te Ga Ga Te Te Sr Sr Te Te Ga Ga Te Te Te Te Ga Ga Te Te Sr Sr Te Te Ga Ga Te Te Te Te Ga Ga Te Te Sr Sr Te Te Ga Ga Te Te Te Te Ga Ga Te Te Sr Sr Te Te Ga Ga Te Te Te Te Ga Ga Te Te Sr Sr Te Te Ga Ga Te Te Te Te Ga Ga Te Te Sr Sr Te Te Ga Ga Te Te Te Te Ga Ga Te Te Sr Sr Te Te Ga Ga Te Te Te Te Ga Ga Te Te Sr", "substrate_atoms": 126, "positions_from_the_learned_potential_A": [[2.17, 1.25, 6.75], [0.0, 0.01, 8.41], [-0.0, 2.5, 10.4], [2.17, 1.25, 12.27], [0.0, 0.0, 14.15], [-0.0, 2.5, 16.12], [2.17, 1.25, 17.78], [0.0, 0.0, 20.86], [0.0, 2.5, 22.52], [2.17, 1.25, 24.49], [0.0, 0.0, 26.37], [0.02, 2.51, 28.26], [2.21, 1.3, 30.32], [2.19, 3.79, 32.01], [0.0, 5.01, 6.75], [-2.16, 3.76, 8.41], [-2.17, 6.26, 10.4], [0.0, 5.0, 12.27], [-2.17, 3.75, 14.15], [-2.17, 6.25, 16.12], [-0.0, 5.0, 17.78], [-2.17, 3.75, 20.86], [-2.17, 6.25, 22.52], [-0.0, 5.0, 24.49], [10.83, 3.75, 26.37], [-2.12, 6.28, 28.24], [0.05, 5.02, 30.28], [0.0, 7.5, 31.98], [-2.16, 8.76, 6.75], [-4.33, 7.51, 8.41], [-4.33, 10.01, 10.4], [-2.17, 8.76, 12.27], [-4.33, 7.5, 14.15], [-4.33, 10.01, 16.12], [-2.17, 8.76, 17.78], [-4.33, 7.5, 20.86], [-4.33, 10.01, 22.52], [-2.17, 8.76, 24.49], [8.67, 7.5, 26.37], [-4.33, 10.02, 28.29], [-2.08, 8.8, 30.24], [4.39, 0.06, 31.96], [6.5, 1.25, 6.75], [4.34, 0.01, 8.41], [4.33, 2.5, 10.4], [6.5, 1.25, 12.27], [4.33, 0.0, 14.15], [4.33, 2.5, 16.12], [6.5, 1.25, 17.78], [4.33, 0.0, 20.86], [4.33, 2.5, 22.52], [6.5, 1.25, 24.49], [4.33, 0.0, 26.37], [4.28, 2.5, 28.3], [6.44, 1.28, 30.18], [6.61, 3.79, 31.83], [4.33, 5.01, 6.75], [2.17, 3.76, 8.41], [2.16, 6.26, 10.4], [4.33, 5.0, 12.27], [2.17, 3.75, 14.15], [2.17, 6.25, 16.12], [4.33, 5.0, 17.78], [2.17, 3.75, 20.86], [2.17, 6.25, 22.52], [4.33, 5.0, 24.49], [2.17, 3.75, 26.37], [2.15, 6.26, 28.33], [4.33, 5.0, 30.31], [4.4, 7.45, 32.01], [2.17, 8.76, 6.75], [0.0, 7.51, 8.41], [-0.0, 10.01, 10.4], [2.17, 8.76, 12.27], [0.0, 7.5, 14.15], [-0.0, 10.01, 16.12], [2.17, 8.76, 17.78], [0.0, 7.5, 20.86], [0.0, 10.01, 22.52], [2.17, 8.76, 24.49], [0.0, 7.5, 26.37], [0.04, 9.99, 28.35], [2.11, 8.71, 30.26], [8.61, 0.08, 31.8], [10.83, 1.25, 6.75], [8.67, 0.01, 8.41], [8.66, 2.5, 10.4], [10.83, 1.25, 12.27], [8.67, 0.0, 14.15], [8.67, 2.5, 16.12], [10.83, 1.25, 17.78], [8.67, 0.0, 20.86], [8.67, 2.5, 22.52], [10.83, 1.25, 24.49], [8.67, 0.0, 26.37], [8.66, 2.47, 28.17], [10.85, 1.25, 30.15], [10.71, 3.73, 31.83], [8.67, 5.01, 6.75], [6.5, 3.76, 8.41], [6.5, 6.26, 10.4], [8.67, 5.0, 12.27], [6.5, 3.75, 14.15], [6.5, 6.25, 16.12], [8.67, 5.0, 17.78], [6.5, 3.75, 20.86], [6.5, 6.25, 22.52], [8.67, 5.0, 24.49], [6.5, 3.75, 26.37], [6.47, 6.29, 28.24], [8.67, 4.94, 30.06], [8.7, 7.37, 31.76], [6.5, 8.76, 6.75], [4.34, 7.51, 8.41], [4.33, 10.01, 10.4], [6.5, 8.76, 12.27], [4.33, 7.5, 14.15], [4.33, 10.01, 16.12], [6.5, 8.76, 17.78], [4.33, 7.5, 20.86], [4.33, 10.01, 22.52], [6.5, 8.76, 24.49], [4.33, 7.5, 26.37], [4.33, 9.98, 28.26], [6.47, 8.72, 30.22], [12.91, 0.03, 31.97], [2.24, 3.83, 57.25], [0.49, 1.1, 57.07], [3.99, 6.55, 57.07], [-5.2, 10.91, 55.01], [3.19, 8.0, 55.01], [0.65, 4.89, 54.8], [6.91, 8.48, 54.99], [0.59, 8.4, 54.81], [4.07, 10.44, 54.98], [-3.55, 8.05, 54.88], [1.54, 10.87, 54.88], [0.6, 1.04, 52.86], [3.88, 6.62, 52.85], [0.62, 6.64, 51.96], [5.49, 9.45, 51.97], [-4.29, 9.49, 51.04], [2.27, 9.43, 51.04], [-0.2, 2.42, 49.02], [4.69, 5.23, 49.02], [-0.87, 7.67, 48.96], [5.36, 11.25, 48.96], [2.1, 5.61, 48.97], [5.63, 7.67, 48.96], [-5.06, 10.87, 48.9], [3.05, 8.05, 48.9], [-4.23, 9.43, 46.88], [2.21, 9.49, 46.88], [2.24, 3.83, 45.96], [7.12, 6.64, 45.97], [0.59, 1.04, 45.04], [3.89, 6.61, 45.05], [-5.07, 10.87, 43.03], [3.06, 8.05, 43.03], [0.76, 4.86, 42.97], [6.98, 8.43, 42.97], [0.48, 8.43, 42.97], [4.0, 10.48, 42.96], [-3.43, 8.05, 42.91], [1.42, 10.86, 42.91], [0.64, 0.98, 40.89], [3.84, 6.67, 40.89], [0.62, 6.64, 39.97], [5.49, 9.45, 39.98], [-4.25, 9.41, 39.11], [2.22, 9.51, 39.13], [-0.07, 2.42, 37.18], [4.53, 5.22, 37.21], [-0.85, 7.65, 36.96], [11.9, 0.01, 37.15], [2.0, 5.67, 37.06], [5.57, 7.64, 37.19], [-5.01, 10.82, 36.98], [2.98, 8.08, 37.01], [-4.27, 9.41, 34.92], [2.23, 9.48, 34.95], [6.89, 6.63, 34.45], [-1.01, 9.46, 57.25], [-2.76, 6.73, 57.07], [7.24, 0.92, 57.07], [-1.95, 5.28, 55.01], [6.44, 2.37, 55.01], [-2.6, 10.52, 54.8], [10.16, 2.85, 54.99], [3.84, 2.78, 54.81], [7.32, 4.81, 54.98], [-0.3, 2.42, 54.88], [4.79, 5.24, 54.88], [-2.65, 6.67, 52.86], [7.13, 0.99, 52.85], [3.87, 1.01, 51.96], [8.74, 3.83, 51.97], [-1.04, 3.86, 51.04], [5.52, 3.8, 51.04], [-3.45, 8.05, 49.02], [1.44, 10.86, 49.02], [2.38, 2.04, 48.96], [8.61, 5.62, 48.96], [-1.15, 11.24, 48.97], [8.88, 2.04, 48.96], [-1.81, 5.24, 48.9], [6.29, 2.42, 48.9], [-0.98, 3.8, 46.88], [5.46, 3.86, 46.88], [-1.01, 9.46, 45.96], [10.37, 1.01, 45.97], [-2.66, 6.67, 45.04], [7.14, 0.98, 45.05], [-1.82, 5.24, 43.03], [6.31, 2.42, 43.03], [-2.49, 10.49, 42.97], [10.23, 2.81, 42.97], [3.73, 2.8, 42.97], [7.25, 4.85, 42.96], [-0.18, 2.42, 42.91], [4.67, 5.23, 42.91], [-2.61, 6.61, 40.89], [7.09, 1.04, 40.89], [3.87, 1.01, 39.97], [8.74, 3.83, 39.98], [-1.03, 3.84, 39.15], [5.51, 3.81, 39.16], [-3.4, 8.06, 37.02], [1.37, 10.86, 37.03], [2.46, 1.97, 37.05], [8.67, 5.59, 37.01], [5.32, 0.01, 36.96], [8.8, 2.06, 37.01], [-1.73, 5.21, 36.94], [6.2, 2.45, 36.95], [-0.71, 3.75, 35.01], [5.15, 3.9, 35.04], [10.53, 1.03, 34.4]], "relaxed_positions_A": [[2.17, 1.25, 6.75], [0.0, 0.01, 8.41], [-0.0, 2.5, 10.4], [2.17, 1.25, 12.27], [0.0, 0.0, 14.15], [0.0, 2.5, 16.12], [2.17, 1.25, 17.78], [0.0, 0.0, 20.86], [0.0, 2.5, 22.52], [2.17, 1.25, 24.49], [0.0, 0.0, 26.37], [0.03, 2.51, 28.26], [2.2, 1.3, 30.32], [2.18, 3.78, 32.01], [0.0, 5.01, 6.75], [-2.16, 3.76, 8.41], [-2.17, 6.26, 10.4], [0.0, 5.0, 12.27], [-2.17, 3.75, 14.15], [-2.17, 6.25, 16.12], [0.0, 5.0, 17.78], [-2.17, 3.75, 20.86], [-2.17, 6.25, 22.52], [0.0, 5.0, 24.49], [10.83, 3.75, 26.37], [-2.12, 6.28, 28.23], [0.04, 5.02, 30.3], [0.01, 7.5, 31.98], [-2.16, 8.76, 6.75], [-4.33, 7.51, 8.41], [-4.33, 10.01, 10.4], [-2.17, 8.76, 12.27], [-4.33, 7.5, 14.15], [-4.33, 10.01, 16.12], [-2.17, 8.76, 17.78], [-4.33, 7.5, 20.86], [-4.33, 10.01, 22.52], [-2.17, 8.76, 24.49], [8.67, 7.5, 26.37], [-4.32, 10.02, 28.3], [-2.09, 8.81, 30.25], [4.38, 0.03, 31.96], [6.5, 1.25, 6.75], [4.34, 0.01, 8.41], [4.33, 2.5, 10.4], [6.5, 1.25, 12.27], [4.33, 0.0, 14.15], [4.33, 2.5, 16.12], [6.5, 1.25, 17.78], [4.33, 0.0, 20.86], [4.33, 2.5, 22.52], [6.5, 1.25, 24.49], [4.33, 0.0, 26.37], [4.3, 2.51, 28.28], [6.44, 1.29, 30.19], [6.6, 3.76, 31.84], [4.33, 5.01, 6.75], [2.17, 3.76, 8.41], [2.16, 6.26, 10.4], [4.33, 5.0, 12.27], [2.17, 3.75, 14.15], [2.17, 6.25, 16.12], [4.33, 5.0, 17.78], [2.17, 3.75, 20.86], [2.17, 6.25, 22.52], [4.33, 5.0, 24.49], [2.17, 3.75, 26.37], [2.16, 6.25, 28.31], [4.33, 5.0, 30.33], [4.38, 7.47, 31.99], [2.17, 8.76, 6.75], [0.0, 7.51, 8.41], [-0.0, 10.01, 10.4], [2.17, 8.76, 12.27], [0.0, 7.5, 14.15], [0.0, 10.01, 16.12], [2.17, 8.76, 17.78], [0.0, 7.5, 20.86], [0.0, 10.01, 22.52], [2.17, 8.76, 24.49], [0.0, 7.5, 26.37], [0.03, 9.98, 28.32], [2.11, 8.71, 30.25], [8.63, 0.07, 31.8], [10.83, 1.25, 6.75], [8.67, 0.01, 8.41], [8.66, 2.5, 10.4], [10.83, 1.25, 12.27], [8.67, 0.0, 14.15], [8.67, 2.5, 16.12], [10.83, 1.25, 17.78], [8.67, 0.0, 20.86], [8.67, 2.5, 22.52], [10.83, 1.25, 24.49], [8.67, 0.0, 26.37], [8.66, 2.46, 28.18], [10.84, 1.26, 30.16], [10.73, 3.74, 31.83], [8.67, 5.01, 6.75], [6.5, 3.76, 8.41], [6.5, 6.26, 10.4], [8.67, 5.0, 12.27], [6.5, 3.75, 14.15], [6.5, 6.25, 16.12], [8.67, 5.0, 17.78], [6.5, 3.75, 20.86], [6.5, 6.25, 22.52], [8.67, 5.0, 24.49], [6.5, 3.75, 26.37], [6.46, 6.28, 28.23], [8.68, 4.96, 30.08], [8.71, 7.39, 31.77], [6.5, 8.76, 6.75], [4.34, 7.51, 8.41], [4.33, 10.01, 10.4], [6.5, 8.76, 12.27], [4.33, 7.5, 14.15], [4.33, 10.01, 16.12], [6.5, 8.76, 17.78], [4.33, 7.5, 20.86], [4.33, 10.01, 22.52], [6.5, 8.76, 24.49], [4.33, 7.5, 26.37], [4.33, 9.98, 28.26], [6.47, 8.72, 30.23], [12.95, 0.01, 31.95], [2.23, 3.83, 57.32], [0.48, 1.1, 57.13], [3.98, 6.55, 57.13], [-5.21, 10.91, 55.07], [3.18, 8.0, 55.07], [0.64, 4.89, 54.86], [6.9, 8.48, 55.05], [0.58, 8.4, 54.87], [4.06, 10.44, 55.05], [-3.56, 8.05, 54.94], [1.53, 10.87, 54.94], [0.59, 1.04, 52.92], [3.87, 6.62, 52.91], [0.61, 6.64, 52.02], [5.48, 9.46, 52.03], [-4.3, 9.49, 51.1], [2.26, 9.43, 51.1], [-0.21, 2.43, 49.08], [4.68, 5.23, 49.08], [-0.88, 7.67, 49.03], [5.35, 11.25, 49.03], [2.09, 5.62, 49.03], [5.62, 7.67, 49.02], [-5.07, 10.87, 48.96], [3.03, 8.05, 48.96], [-4.24, 9.43, 46.95], [2.2, 9.49, 46.95], [2.23, 3.83, 46.02], [7.11, 6.64, 46.03], [0.58, 1.05, 45.11], [3.88, 6.61, 45.11], [-5.08, 10.87, 43.09], [3.05, 8.05, 43.09], [0.75, 4.86, 43.03], [6.97, 8.44, 43.03], [0.47, 8.43, 43.04], [3.99, 10.48, 43.02], [-3.44, 8.05, 42.97], [1.41, 10.86, 42.97], [0.63, 0.98, 40.95], [3.83, 6.67, 40.95], [0.61, 6.64, 40.03], [5.48, 9.46, 40.04], [-4.25, 9.41, 39.1], [2.21, 9.51, 39.13], [-0.07, 2.42, 37.21], [4.53, 5.23, 37.23], [-0.85, 7.64, 36.92], [11.91, -0.0, 37.18], [2.01, 5.67, 37.08], [5.55, 7.65, 37.22], [-5.01, 10.83, 36.99], [2.97, 8.08, 37.03], [-4.27, 9.44, 34.9], [2.24, 9.46, 34.94], [6.9, 6.67, 34.5], [-1.02, 9.46, 57.32], [-2.77, 6.73, 57.13], [7.23, 0.93, 57.13], [-1.96, 5.28, 55.07], [6.42, 2.38, 55.07], [-2.61, 10.52, 54.86], [10.15, 2.85, 55.05], [3.83, 2.78, 54.87], [7.31, 4.81, 55.05], [-0.31, 2.42, 54.94], [4.78, 5.24, 54.94], [-2.66, 6.67, 52.92], [7.12, 0.99, 52.91], [3.86, 1.02, 52.02], [8.73, 3.83, 52.03], [-1.05, 3.86, 51.1], [5.51, 3.8, 51.1], [-3.46, 8.05, 49.08], [1.43, 10.86, 49.08], [2.37, 2.04, 49.03], [8.6, 5.62, 49.03], [-1.16, 11.24, 49.03], [8.87, 2.04, 49.02], [-1.82, 5.24, 48.96], [6.28, 2.42, 48.96], [-0.99, 3.8, 46.95], [5.45, 3.86, 46.95], [-1.02, 9.46, 46.02], [10.36, 1.01, 46.03], [-2.67, 6.67, 45.11], [7.13, 0.98, 45.11], [-1.83, 5.24, 43.09], [6.3, 2.42, 43.09], [-2.5, 10.49, 43.03], [10.22, 2.81, 43.03], [3.72, 2.8, 43.04], [7.24, 4.86, 43.02], [-0.19, 2.42, 42.97], [4.66, 5.23, 42.97], [-2.62, 6.61, 40.95], [7.08, 1.05, 40.95], [3.86, 1.02, 40.03], [8.73, 3.83, 40.04], [-1.05, 3.86, 39.13], [5.51, 3.79, 39.15], [-3.4, 8.06, 37.02], [1.37, 10.85, 37.04], [2.45, 1.98, 37.06], [8.67, 5.59, 37.01], [5.32, 0.01, 36.93], [8.79, 2.07, 37.01], [-1.73, 5.21, 36.93], [6.2, 2.45, 36.94], [-0.7, 3.73, 35.0], [5.16, 3.92, 35.02], [10.52, 1.0, 34.47]], "largest_force_eV_per_A": 0.019}, "notes_on_the_results": {"warnings": ["SrGa₂Te₄'s bare levels, and so the dipole, are those of its partly filled plane, and may be far from a real surface's. So may the line-up, where the crystals hardly bond.", "The gap is broken only by edges that were corrected afterwards, with no charge allowed to follow."]}, "run_times": ["structure search with the learned potential PET-MAD and D3 (238 atoms): 220 s on 16 vCPUs (AMD EPYC).", "r²SCAN+rVV10 potentials and edges of a bulk crystal in our DFT code, 2 runs (7 to 14 atoms): 6 to 12 s each on 16 vCPUs (AMD EPYC, Intel Xeon).", "HSE06 band edges of a bulk crystal in our DFT code, 2 runs (7 to 14 atoms): 11 to 17 s each on 16 vCPUs (AMD EPYC).", "r²SCAN+rVV10 relaxation of a slab in our DFT code (238 atoms): 684 s on 60 vCPUs (Intel Xeon).", "r²SCAN+rVV10 single point of a slab in our DFT code (238 atoms): 441 s on 60 vCPUs (Intel Xeon).", "r²SCAN+rVV10 relaxation of a slab in our DFT code, 2 runs (112 to 126 atoms): 95 to 323 s each on 16 vCPUs (AMD EPYC, Intel Xeon).", "r²SCAN+rVV10 single point of a slab in our DFT code, 2 runs (112 to 126 atoms): 98 to 115 s each on 16 vCPUs (Intel Xeon).", "r²SCAN+rVV10 relaxation of a slab in our DFT code, with no result as it stopped with an error, 2 runs: 880 to 924 s each on 16 vCPUs (Intel Xeon).", "r²SCAN+rVV10 single point of a slab in our DFT code, with no result as it stopped with an error, 2 runs: 410 to 560 s each on 16 vCPUs (AMD EPYC, Intel Xeon)."]}